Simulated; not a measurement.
{"formula": "FrVTeO6", "space_group": "Imma", "property": "band gap", "method": {"name": "HSE06, without phonons or spin–orbit coupling, but for the values that name the coupling", "program": "dft", "known_error": "In our tests on 25 oxides of early transition metals to which it gave 2 to 4 eV, HSE06 missed the measured gap, mostly an edge of absorption, by 0.4 eV on average, and was usually too wide."}, "notes": ["HSE06's band edges were sought on its k-mesh, at points where the ground state's bands lie at or near their edges, and where its own levels pointed to a narrower gap. So a place that symmetry doesn't fix is usually taken from those bands, and is only rough.", "The change that spin–orbit coupling makes to the gap is from HSE06 made self-consistent with it.", "Coordinates of k are in the reciprocal axes of the conventional cell.", "The remaining notes are on the crystal's structure and ground state.", "Nearly all the compounds of Fr from which the hull is built are copies of like elements' compounds, so a missing competing phase is likelier than usual."], "structure": {"cell": {"a": 7.034, "b": 7.194, "c": 10.063}, "sites": [["Fr", "4e", 0, 0.25, 0.6156], ["V", "4c", 0.25, 0.25, 0.25], ["Te", "4a", 0, 0, 0], ["O", "4e", 0, 0.25, 0.2992], ["O", "4e", 0, 0.25, 0.924], ["O", "16j", 0.1953, 0.064, 0.1234]], "relaxed_in": "r²SCAN", "starting_structure": "a guess, made by putting other elements into another crystal's structure, with its cell estimated from like compounds, by learned potentials and a fit to DFT's volumes"}, "values": {"band_gap_eV": 2.85, "gap_type": "indirect, but nearly direct", "valence_top_at": "near k = (0.57, 0, 0)", "conduction_bottom_at": "zone-boundary point k = (0, 0, 1)", "least_direct_gap_eV": 2.88, "least_direct_gap_at": "zone-boundary point k = (0, 0, 1)", "band_gap_with_spin_orbit_eV": 2.85, "gap_type_with_spin_orbit": "indirect", "least_direct_gap_with_spin_orbit_eV": 2.88}, "ground_state": {"method": "r²SCAN", "program": "dft", "energy_above_hull_meV_per_atom": 0, "band_gap_eV": 1.94, "band_gap_with_spin_orbit_eV": 1.93, "magnetic_order": "none"}, "run_times": {"this_property": ["HSE06 single point with band energies (18 atoms, 48 k-points, bands at 5 k-points): 27 s on 32 vCPUs (Intel Xeon).", "HSE06 single point with band energies (18 atoms, 16 k-points, bands at 1 k-point): 10 s on 16 vCPUs (AMD EPYC).", "HSE06+SOC single point with band energies (18 atoms, 16 k-points, bands at 1 k-point): 3.4 min on 32 vCPUs (Intel Xeon).", "Together these used 2.1 vCPU-hours."]}}